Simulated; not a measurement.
{"film": "amorphous In–Ga–Zn oxide (In:Ga:Zn = 1:2:1)", "defect": "an added N₂ molecule", "series": "N₂ molecules in amorphous In–Ga–Zn oxide (In:Ga:Zn = 1:2:1), from site to site", "method": "Plane-wave PAW DFT in our DFT code, at the one k-point (¼, ¼, ¼) and at the film's own fixed lattice. r²SCAN found the structures, with the middle of a smooth cutoff at 330 eV in the searches and then at 540 eV. HSE06, DD-PBE0 and HISS are single points at those structures, at 510 eV. DD-PBE0 has 1/ε∞ = 0.287 of exact exchange, by the film's calculated ε∞, and HISS is a double range-separated hybrid. An even number of electrons was relaxed without spin, and then tested for a lower magnetic state in r²SCAN, but not in the hybrids. \"HSE06, relaxed\" is no single point, but has each structure converged again in HSE06. At each charge DFT relaxed starting structures about the site. Where a first round of those gave a form of the wanted sort, with an even number of electrons, a learned potential proposed more. The lowest form of that sort was taken, which needn't be the lowest in the cell. Where hops were searched, it then settled, step by step, into any lower minimum that it reaches with its charge kept, either over less than 0.2 eV or, if that minimum is no hop away, by a way no higher than its lowest hop. The film wasn't annealed about it. Only whole, neutral N₂ was searched. The first starts lay within about 3.5 Å of the chosen O, and were followed wherever they relaxed to. No dispersion correction was added, which would lower a molecule's energy in the film. Its turning and rattling are treated as harmonic vibrations, which is crude in a wide void. A hop moves the defect by over 1.5 Å, or changes which anions are bonded to each other. It keeps its charge all the way, and in r²SCAN has a barrier back of at least 0.15 eV. Ways on which the charge leaves for a band weren't aimed at, and don't count. A hop may only cross the void that it's in, and leaving that can take several times as much, so the lowest doesn't show how mobile it is. It starts beside its cell's widest void, so the barriers to leaving that are probably higher than those between narrower places. A hop's barrier is r²SCAN's highest saddle over the start, with no zero-point energy or correction for images. Where it has several, those within 0.1 eV of that one were tested too, and some lower ones, as where its prefactor is large. Its rate adds the waiting time over any of them that lengthens the wait by a quarter or more in some method. An untested one may still be the slowest. A rate is along that one way, and counts no time in any minimum but the start. A hop's end may fall further. A single hop may be undone, so these aren't the activation energies of diffusion. Climbing-image nudged elastic bands (NEBs) ran towards the likeliest neighbouring minima. A saddle was sought at each hump, and any that converged was relaxed down both sides, until saddles, or NEBs with no hump, joined the two ends, or a few rounds had run. The lowest hops found are given, with each sort of end in turn. Rates are from harmonic transition-state theory with quantum modes and no thermal expansion, times Skodje and Truhlar's tunnelling factor for a parabolic barrier. A prefactor is one saddle's rate divided by exp(−barrier/kT), so it includes the zero-point energy, which the barrier leaves out. Every method's rate has r²SCAN's prefactor, in which any other mode within 15 cm⁻¹ of zero counts as 15. The modes are the whole cell's, at the lower cutoff. Structures and charges are r²SCAN's. A way that was still unjoined after a few rounds of NEBs was dropped, unless those put it under every joined hop, in which case more were run. In, Ga and Zn count as bonded to O, F or N within 2.65, 2.35 and 2.5 Å, and to Cl within 0.35 more. Two anions are bonded within 2.1 Å, or 2.3 with Cl. A metal's count of O leaves out an added O₂. Its bond to O is broken or made if it passes that length by 0.15 Å on both sides.", "film's_making": "The film is modelled by 8 cubic, periodic and stoichiometric cells of 171 atoms, with no surface and no hydrogen of their own. A learned potential cooled each from a melt, at 10 K/ps from 1,900 to 700 K, at no pressure. r²SCAN relaxed the cells to zero pressure, though a cube keeps a shear stress of about 1 GPa, and aged them: it put a vacancy (neutral, and +2) or a proton at each O, or a hydride beside each metal atom, relaxed, undid that and relaxed again, and kept any form that was over 0.04 eV lower with no O–O or metal–metal bond. A wider search can still find lower ones. A sputtered or ALD film isn't made so, and its structure may differ.", "known_errors": "At 14 sites of seven such defects in two compositions, r²SCAN's search was repeated with about twice the starts and paths. Two, of F and Cl in an O's place, found lower starts and hadn't ended. Of the others' 14 lowest barriers, eight stayed within 0.05 eV, and six fell, by 3 to 23%, so a lower hop is often missed. Converged again in cells four times as large, in r²SCAN at the lower cutoff, 13 barriers moved by 0.06 eV (root mean square; 4% of their mean), and one of them by about 20%. Another, which moves 26 atoms, didn't converge there. At the same structures, 94 r²SCAN barriers, none of them O₂'s, differed in VASP by 0.05 eV (root mean square; 4% of their mean), and the oxide ion's by 9%. Against the RPA at the same structures, 131 barriers of F, Cl, N₂ and the oxide ion differed by 8% in r²SCAN, 4% in HSE06, 5% in DD-PBE0 and 14% in HISS (root mean squares, over their mean of 1.3 eV). These defects' prefactors weren't tested, and nor was the harmonic approximation.", "lab_check": "We know of no measured barrier or rate that is surely this defect's, so these values are unchecked.", "cell": {"atoms": "In18 Ga36 Zn18 O99", "side_Å": 13.03, "film's_density_g/cm³": 5.66}, "site": "cell 5, site 112, an O that was chosen beside its cell's widest void, though its defect then led to a lower form of the cell", "charges": [{"charge": "0", "start": {"it_is": "an N₂ molecule", "bonds": ["N–N at 1.091 Å"], "its_anions": [{"atom": "N", "its_metals_(and_how_many_O_each_has)": "In at 2.50 Å (5 O)", "Bader_charge_e": -0.05}, {"atom": "N", "its_metals_(and_how_many_O_each_has)": "In at 2.53 Å (4 O)", "Bader_charge_e": 0.0}]}, "search": "12 relaxations at neighbouring places, 11 NEBs and 11 saddles, some of which may be the same", "hops": [{"hop": "N₂ moves to another place", "its_move_Å": 4.18, "saddles_on_the_way": 3, "film's_change": {"furthest_move": "N by 4.21 Å", "move_over_0.5_Å": "2 N, 1 Zn and 2 O", "bonds_broken": "1 Zn–O", "bonds_made": "2 Zn–O"}, "saddle": {"its_unstable_mode_moves_most": "N", "bonds": ["N–N at 1.095 Å"], "its_anions": [{"atom": "N", "its_metals_(and_how_many_O_each_has)": "Zn at 2.19 Å (5 O)", "Bader_charge_e": -0.08}, {"atom": "N", "its_metals_(and_how_many_O_each_has)": "none", "Bader_charge_e": 0.0}], "atoms_within_3.5_Å_of_the_moving_N_xyz": "N 0.00 0.00 0.00; N 0.49 -0.75 -0.62; Zn -1.86 0.97 -0.62; O -0.30 1.71 -1.85; O -0.80 -2.29 0.89; O 2.56 0.66 -1.17; O -2.47 0.58 1.58; Ga 1.47 2.03 -1.72; O -3.09 -0.84 -0.55; O 2.26 -2.11 1.09; O 0.27 0.50 3.27; Ga 0.77 -3.14 0.80; Ga -2.22 -2.68 -0.18; In 3.35 -0.95 -0.11", "imaginary_wavenumber_cm⁻¹": 110}, "end": {"it_is": "an N₂ molecule", "bonds": ["N–N at 1.097 Å"], "its_anions": [{"atom": "N", "its_metals_(and_how_many_O_each_has)": "none", "Bader_charge_e": -0.05}, {"atom": "N", "its_metals_(and_how_many_O_each_has)": "none", "Bader_charge_e": -0.07}]}, "end_over_the_start_eV": {"r²SCAN": 0.63, "HSE06": 0.66, "DD-PBE0": 0.63, "HISS": 0.61, "HSE06, relaxed": 0.67}, "barrier_eV": {"r²SCAN": 1.03, "HSE06": 1.04, "DD-PBE0": 1.02, "HISS": 1.0, "HSE06, relaxed": 1.05}, "barrier's_range_across_methods": {"eV": 0.06, "percent_of_their_mean": 5}, "zero-point_change_eV": 0.04, "rates": {"100 °C": {"prefactor_THz": 0.1, "log10_of_the_rate_per_second": {"r²SCAN": -2.9, "HSE06": -3.1, "DD-PBE0": -2.7, "HISS": -2.5, "HSE06, relaxed": -3.2}, "range_in_decades": 0.7}, "250 °C": {"prefactor_THz": 0.12, "log10_of_the_rate_per_second": {"r²SCAN": 1.2, "HSE06": 1.0, "DD-PBE0": 1.3, "HISS": 1.5, "HSE06, relaxed": 0.9}, "range_in_decades": 0.5}, "400 °C": {"prefactor_THz": 0.13, "log10_of_the_rate_per_second": {"r²SCAN": 3.4, "HSE06": 3.3, "DD-PBE0": 3.5, "HISS": 3.6, "HSE06, relaxed": 3.2}, "range_in_decades": 0.4}}}], "barriers_of_the_other_hops_that_were_found,_in_r²SCAN_at_the_lower_cutoff_eV": [1.31, 1.34]}], "note_on_the_runs": "A run of rough relaxations has up to four, with the time of all and the steps of the longest.", "run_times": ["rough r²SCAN relaxations of a search, in our DFT code, 15 runs (173 atoms): 590 to 2,564 s each on 4 vCPUs (AMD EPYC, Intel Xeon).", "rough r²SCAN bands, with their saddles and descents, in our DFT code, 29 runs (173 atoms): 169 to 5,658 s each on 4 vCPUs (AMD EPYC, Intel Xeon).", "r²SCAN saddle search and single point, in our DFT code (173 atoms): 362 s on 8 vCPUs (Intel Xeon).", "single points in HSE06, DD-PBE0, HISS, with the search for lower states, in our DFT code, 2 runs (173 atoms): 45 to 51 s each on one H100.", "HSE06 saddle search and single point, in our DFT code (173 atoms): 32 s on one H100.", "r²SCAN relaxation and single point, in our DFT code (173 atoms): 213 s on 8 vCPUs (AMD EPYC).", "HSE06 relaxation and single point, in our DFT code (173 atoms): 25 s on one H100.", "the whole cell's rough r²SCAN force constants, by finite differences, in our DFT code, 2 runs (173 atoms): 203 to 216 s each on one H100."]}